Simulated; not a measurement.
{"material": "P4/nmm ZrSiS(001) on Pm-3m Sr₃BiN(110)", "family": "metals on semiconductors and insulators", "design": {"substrate": "Sr3BiN", "film": "ZrSiS", "fit": 1}, "method": "One abrupt interface between two stoichiometric slabs in vacuum, at 0 K, with the film strained to the substrate. Indices are on the axes of each space group's standard setting. Each crystal was relaxed beforehand in r²SCAN+rVV10 in VASP. The learned potential PET-MAD ranked its faces and endings, and with D3 chose the arrangement, and but for magnetic metals and some other magnets set the film's thinning and inner displacements and each slab's far face, which DFT holds as they are. r²SCAN+rVV10 in our DFT code (PAW, 480 eV, dipole correction) relaxed up to 6 Å on each side of the interface, and the same atoms of each slab alone, for up to three pairs of endings. The values are those of the pair with the highest work of separation less the cost of its two cuts, which is the potential's less what the bare slabs gain in DFT. Band edges are those of the unstrained bulk crystals in HSE06, plus any spin–orbit shift, lined up by the atoms' potentials in each slab's middle, and followed to the interface along any field there. The spin–orbit shifts of Sr₃BiN are HSE06's own, on that build. They're how far the whole zone's edges move, against the mean potential, when the coupling is turned on.", "check_against_measurements": {"summary": "The barriers were compared with published measurements on 249 pairs, whatever face was measured and with a pair's two barriers related by its measured gap, and were 0.45 eV off for electrons and 0.53 for holes (root mean square), with the largest misses on wide gaps. Their differences between two substrates under one metal beat predicting none, though for electrons only narrowly without the gaps of over 5 eV, but those between two metals on one substrate didn't: they were 0.44 eV off against 0.38, though 70% of those measured at 0.2 eV or more had the right sign. The works were compared with those of 62 pairs, mostly from liquid drops on ceramics or glass and then raised by 28% (the median by which the solid metals' calculated surface energies exceed their liquids' measured surface tensions), and were 0.76 J/m² too high on average, most of all on nitrides, SiC and diamond, and their differences were worse than predicting none (1.04 against 0.54 J/m²). The dipole is unchecked. Where two metals' barriers were calculated to differ by 0.65 eV or more, the measured difference was typically a third of that, so a ranking of metals is the calculation's, and may not hold in real contacts. The 25 electron barriers that were calculated at 0.6 eV or less, with 1.5 eV or more for holes, were 0.5 eV too low on average. About a fifth of the library was added after this comparison: most of its magnets, ordered alloys and semimetals, every crystal of over 24 atoms, and those with Pr, Nd or a noble gas. Eleven electron barriers with those metals, seven of them Cr's, were then 0.77 eV off, or 0.43 without Cr on BN, which was 2.2 eV too low. Three more were stopped unfinished.", "properties": {"electron barrier": {"bar": "missed, with an error in a change of substrate of 0.63 eV, against a bar of 0.40 and 1.31 for predicting no change", "least_change_taken_as_resolved": "0.65 eV"}, "hole barrier": {"bar": "missed, with an error in a change of substrate of 0.80 eV, against a bar of 0.40 and 1.71 for predicting no change", "least_change_taken_as_resolved": "0.8 eV"}}, "failed": {"a barrier's change between two metals on one substrate": "an error of 0.44 eV, against a bar of 0.40 and 0.38 for predicting no change", "work of separation": "an error in a change of 1.04 J/m², against a bar of 0.45 and 0.54 for predicting no change"}}, "known_limit": "Against measurements of liquid metals on crystals with a gap, this method's works of separation did worse than predicting no change. They are those of ideal, clean faces, and can be many times the measured ones, above all on diamond, SiC and nitrides.", "warnings": ["Nothing tests how far the two crystals would react in time, or whether this interface could be grown. Other faces, endings or oxygen contents can give very different values."], "caution": "Some of these results are doubtful; see the notes after them.", "substrate": {"formula": "Sr3BiN", "space_group": "Pm-3m", "lattice_lengths_A": [5.209, 5.209, 5.209], "face": "(110)", "cells_in_the_ending": 1, "outer_planes_before_relaxing": "Sr, SrBiN at 1.8 Å (the cut goes through a plane of Sr₂, and leaves it partly filled, with Sr)", "on_the_relaxed_bare_face": "each element's outermost atom lies at a depth of 0.0 Å for Sr, 1.4 Å for N and 1.5 Å for Bi", "hse06_gap_eV": 0.58, "r2scan_rvv10_gap_without_spin_orbit_coupling_eV": 0.55, "spin_orbit_coupling_included": true, "bare_ionisation_energy_eV": 1.78, "bare_electron_affinity_eV": 1.21}, "film": {"formula": "ZrSiS", "space_group": "P4/nmm", "lattice_lengths_A": [3.544, 3.544, 8.116], "face": "(001)", "cells_in_the_ending": 1, "outer_planes_before_relaxing": "S, Zr at 0.9 Å", "on_the_relaxed_bare_face": "each element's outermost atom lies at a depth of 0.0 Å for S, 1.0 Å for Zr and 3.1 Å for Si", "note": "The lattice lengths are the unstrained crystal's, and the bare levels the strained film's.", "bare_work_function_eV": 4.83}, "fit": "6 cells of ZrSiS(001) on 2 of Sr₃BiN(110), with [100] along [1-10], in 76.7 Å² and 132 atoms; the film is strained by +3.9% and −2.0% in the plane and −0.5% along its normal", "values": {"electron_barrier_eV": null, "hole_barrier_eV": null, "work_of_separation_J_per_m2": 0.74, "shortest_distance_across_A": 2.96, "interface_dipole_eV": null}, "standard_errors": {"electron_barrier_eV": null, "hole_barrier_eV": null, "interface_dipole_eV": null}, "definitions": {"electron_barrier_eV": "The substrate's conduction edge less the Fermi level.", "hole_barrier_eV": "The Fermi level less the substrate's valence edge.", "work_of_separation_J_per_m2": "The energy to part the interface into two relaxed slabs, with the film still strained.", "shortest_distance_across_A": "The shortest distance between an atom of the substrate and one of the film.", "interface_dipole_eV": "How far joining raises the film's levels against the substrate's, from where a common vacuum level puts them.", "standard_errors": "Rough allowances for tied endings, a field in a slab, charge in r²SCAN's bands or a semimetal's gap on the k-mesh. They aren't statistical, and leave out the method's own error."}, "search": ["the learned potential PET-MAD, with D3's dispersion, relaxed 32 placings, and has a work of separation of 0.88 J/m² for this one", "Sr₃BiN ends, before relaxing and in one cell of its face, in Sr, SrBiN at 1.8 Å (the cut goes through a plane of Sr₂, and leaves it partly filled, with Sr)", "ZrSiS ends, before relaxing and in one cell of its face, in S, Zr at 0.9 Å"], "other_endings": [], "bonding": "shortest distance across 2.96 Å (S–Sr, the film's atom first); contacts within 1.17 times their covalent radii and 0.7 Å of both atoms' shortest: S–Sr 5.2 per nm² at 2.96–3.19 Å, Zr–Sr 1.3 per nm² at 3.45 Å", "structure": {"cell_A": [[0.0, 7.367, 0.0], [-10.418, 0.0, 0.0], [0.0, 0.0, 51.2]], "symbols": "Sr Sr Bi N Sr Sr Sr Bi N Sr Sr Sr Bi N Sr Sr Sr Bi N Sr Sr Sr Bi N Sr Sr Sr Bi N Sr Sr Sr Bi N Sr Sr Sr Bi N Sr Sr Sr Bi N Sr Sr Sr Bi N Sr Sr Sr Bi N Sr Sr Sr Bi N Sr S Zr Si Si Zr S S Zr Si Si Zr S S Zr Si Si Zr S S Zr Si Si Zr S S Zr Si Si Zr S S Zr Si Si Zr S S Zr Si Si Zr S S Zr Si Si Zr S S Zr Si Si Zr S S Zr Si Si Zr S S Zr Si Si Zr S S Zr Si Si Zr S", "substrate_atoms": 60, "positions_from_the_learned_potential_A": [[-2.6, 2.09, 6.66], [-5.21, 7.15, 7.98], [-5.21, 3.57, 8.19], [-2.61, 0.22, 8.05], [-2.6, 5.4, 9.72], [-2.6, 1.71, 10.06], [-5.21, 3.68, 11.74], [-5.21, 0.0, 11.74], [-2.6, 3.68, 11.74], [-2.6, 1.84, 13.58], [-2.6, 5.53, 13.58], [-5.21, 0.0, 15.43], [-5.21, 3.68, 15.43], [-2.6, 0.0, 15.43], [-2.6, 5.53, 17.27], [-2.6, 1.84, 17.27], [-5.21, 3.68, 19.11], [-5.21, 0.0, 19.11], [-2.6, 3.68, 19.11], [-2.6, 1.84, 20.95], [-2.6, 5.53, 20.95], [-5.21, 0.04, 22.8], [-5.21, 3.63, 22.68], [-2.61, 7.36, 22.7], [-2.61, 5.38, 24.52], [-2.61, 1.77, 24.87], [-5.22, 3.41, 26.97], [-5.2, 7.25, 26.22], [-2.59, 3.85, 26.48], [-2.61, 5.78, 27.96], [-7.81, 2.09, 6.66], [-10.42, 7.15, 7.98], [-10.42, 3.57, 8.19], [-7.82, 0.22, 8.05], [-7.81, 5.4, 9.72], [-7.81, 1.71, 10.06], [0.0, 3.68, 11.74], [0.0, 0.0, 11.74], [-7.81, 3.68, 11.74], [-7.81, 1.84, 13.58], [-7.81, 5.53, 13.58], [0.0, 0.0, 15.43], [0.0, 3.68, 15.43], [-7.81, 0.0, 15.43], [-7.81, 5.53, 17.27], [-7.81, 1.84, 17.27], [0.0, 3.68, 19.11], [0.0, 0.0, 19.11], [-7.81, 3.68, 19.11], [-7.81, 1.84, 20.95], [-7.81, 5.53, 20.95], [-10.42, 0.04, 22.8], [-0.0, 3.63, 22.68], [-7.82, 7.36, 22.69], [-7.81, 5.36, 24.49], [-7.82, 1.78, 24.88], [-0.02, 3.42, 26.97], [-0.02, 7.25, 26.22], [-7.8, 3.86, 26.45], [-7.82, 5.94, 27.84], [-2.59, 2.51, 44.54], [-0.85, 0.66, 43.61], [-2.59, 0.66, 41.44], [-0.85, 2.51, 41.47], [-2.59, 2.5, 39.3], [-0.85, 0.66, 38.43], [-2.59, 2.5, 36.46], [-0.85, 0.66, 35.59], [-2.59, 0.67, 33.43], [-0.86, 2.51, 33.42], [-2.59, 2.49, 31.25], [-0.88, 0.65, 30.28], [-9.53, 2.51, 44.54], [-7.8, 0.66, 43.61], [-9.54, 0.66, 41.44], [-7.8, 2.51, 41.47], [-9.54, 2.5, 39.3], [-7.8, 0.66, 38.43], [-9.54, 2.5, 36.46], [-7.8, 0.66, 35.59], [-9.54, 0.66, 33.42], [-7.8, 2.5, 33.43], [-9.54, 2.48, 31.28], [-7.8, 0.63, 30.27], [-6.06, 2.51, 44.54], [-4.33, 0.66, 43.61], [-6.07, 0.66, 41.44], [-4.33, 2.51, 41.47], [-6.06, 2.5, 39.3], [-4.33, 0.66, 38.43], [-6.06, 2.5, 36.46], [-4.33, 0.66, 35.59], [-6.06, 0.66, 33.42], [-4.32, 2.51, 33.43], [-6.06, 2.48, 31.28], [-4.31, 0.65, 30.28], [-2.59, 6.19, 44.54], [-0.85, 4.35, 43.61], [-2.59, 4.34, 41.44], [-0.85, 6.19, 41.47], [-2.59, 6.19, 39.3], [-0.85, 4.34, 38.43], [-2.59, 6.19, 36.46], [-0.85, 4.34, 35.59], [-2.59, 4.34, 33.41], [-0.85, 6.18, 33.45], [-2.59, 6.22, 31.35], [-0.84, 4.36, 30.2], [-9.53, 6.19, 44.54], [-7.8, 4.35, 43.61], [-9.54, 4.34, 41.44], [-7.8, 6.19, 41.47], [-9.54, 6.19, 39.3], [-7.8, 4.34, 38.43], [-9.54, 6.19, 36.46], [-7.8, 4.34, 35.59], [-9.54, 4.34, 33.41], [-7.8, 6.19, 33.45], [-9.55, 6.2, 31.31], [-7.8, 4.34, 30.33], [-6.06, 6.19, 44.54], [-4.33, 4.35, 43.61], [-6.07, 4.34, 41.44], [-4.33, 6.19, 41.47], [-6.06, 6.19, 39.3], [-4.33, 4.34, 38.43], [-6.06, 6.19, 36.46], [-4.33, 4.34, 35.59], [-6.06, 4.34, 33.41], [-4.33, 6.19, 33.46], [-6.05, 6.2, 31.31], [-4.34, 4.36, 30.21]], "relaxed_positions_A": [[-2.6, 2.09, 6.66], [-5.21, 7.15, 7.98], [-5.21, 3.57, 8.19], [-2.61, 0.22, 8.05], [-2.6, 5.4, 9.72], [-2.6, 1.71, 10.06], [-5.21, 3.68, 11.74], [-5.21, 0.0, 11.74], [-2.6, 3.68, 11.74], [-2.6, 1.84, 13.58], [-2.6, 5.53, 13.58], [-5.21, 0.0, 15.43], [-5.21, 3.68, 15.43], [-2.6, 0.0, 15.43], [-2.6, 5.53, 17.27], [-2.6, 1.84, 17.27], [-5.21, 3.68, 19.11], [-5.21, 0.0, 19.11], [-2.6, 3.68, 19.11], [-2.6, 1.84, 20.95], [-2.6, 5.53, 20.95], [-5.21, 0.04, 22.79], [-5.21, 3.65, 22.72], [-2.6, 7.37, 22.72], [-2.6, 5.4, 24.52], [-2.61, 1.77, 24.85], [-5.19, 3.45, 26.9], [-5.19, 7.24, 26.23], [-2.6, 3.87, 26.45], [-2.6, 5.82, 27.97], [-7.81, 2.09, 6.66], [-10.42, 7.15, 7.98], [-10.42, 3.57, 8.19], [-7.82, 0.22, 8.05], [-7.81, 5.4, 9.72], [-7.81, 1.71, 10.06], [0.0, 3.68, 11.74], [0.0, 0.0, 11.74], [-7.81, 3.68, 11.74], [-7.81, 1.84, 13.58], [-7.81, 5.53, 13.58], [0.0, 0.0, 15.43], [0.0, 3.68, 15.43], [-7.81, 0.0, 15.43], [-7.81, 5.53, 17.27], [-7.81, 1.84, 17.27], [0.0, 3.68, 19.11], [0.0, 0.0, 19.11], [-7.81, 3.68, 19.11], [-7.81, 1.84, 20.95], [-7.81, 5.53, 20.95], [-10.42, 0.04, 22.79], [-0.0, 3.65, 22.72], [-7.81, 7.37, 22.71], [-7.81, 5.39, 24.48], [-7.81, 1.78, 24.85], [-0.02, 3.45, 26.9], [-0.02, 7.24, 26.22], [-7.81, 3.87, 26.41], [-7.82, 5.95, 27.84], [-2.59, 2.51, 44.61], [-0.85, 0.67, 43.68], [-2.59, 0.66, 41.51], [-0.86, 2.51, 41.54], [-2.59, 2.5, 39.37], [-0.85, 0.66, 38.5], [-2.59, 2.51, 36.52], [-0.86, 0.66, 35.65], [-2.59, 0.67, 33.47], [-0.86, 2.51, 33.47], [-2.59, 2.49, 31.29], [-0.88, 0.65, 30.3], [-9.54, 2.51, 44.61], [-7.8, 0.67, 43.68], [-9.54, 0.66, 41.51], [-7.8, 2.51, 41.54], [-9.54, 2.5, 39.37], [-7.8, 0.66, 38.5], [-9.54, 2.51, 36.52], [-7.8, 0.66, 35.65], [-9.54, 0.67, 33.46], [-7.8, 2.5, 33.47], [-9.55, 2.48, 31.31], [-7.8, 0.62, 30.28], [-6.06, 2.51, 44.61], [-4.33, 0.67, 43.68], [-6.07, 0.66, 41.51], [-4.33, 2.51, 41.54], [-6.06, 2.5, 39.37], [-4.33, 0.66, 38.5], [-6.06, 2.51, 36.52], [-4.33, 0.66, 35.65], [-6.06, 0.67, 33.46], [-4.32, 2.51, 33.47], [-6.06, 2.48, 31.31], [-4.3, 0.65, 30.3], [-2.59, 6.19, 44.61], [-0.85, 4.35, 43.68], [-2.59, 4.35, 41.51], [-0.86, 6.19, 41.54], [-2.59, 6.19, 39.37], [-0.85, 4.35, 38.5], [-2.59, 6.19, 36.52], [-0.86, 4.35, 35.65], [-2.59, 4.34, 33.45], [-0.85, 6.19, 33.5], [-2.59, 6.22, 31.39], [-0.84, 4.36, 30.2], [-9.54, 6.19, 44.61], [-7.8, 4.35, 43.68], [-9.54, 4.35, 41.51], [-7.8, 6.19, 41.54], [-9.54, 6.19, 39.37], [-7.8, 4.35, 38.5], [-9.54, 6.19, 36.52], [-7.8, 4.35, 35.65], [-9.54, 4.34, 33.45], [-7.8, 6.19, 33.49], [-9.55, 6.2, 31.34], [-7.8, 4.36, 30.34], [-6.06, 6.19, 44.61], [-4.33, 4.35, 43.68], [-6.07, 4.35, 41.51], [-4.33, 6.19, 41.54], [-6.06, 6.19, 39.37], [-4.33, 4.35, 38.5], [-6.06, 6.19, 36.52], [-4.33, 4.35, 35.65], [-6.06, 4.34, 33.45], [-4.33, 6.19, 33.5], [-6.05, 6.2, 31.34], [-4.34, 4.36, 30.21]], "largest_force_eV_per_A": 0.016}, "notes_on_the_results": {"warnings": ["Sr₃BiN's bare levels, and so the dipole, are those of its partly filled plane, and may be far from a real surface's. So may the line-up, where the crystals hardly bond.", "The Fermi level has reached r²SCAN's own valence band, whose carriers hold it back, so the barriers are less sure. The edges are read just behind the relaxed atoms.", "ZrSiS has few states at its Fermi level, which its faces, strain or doping can therefore move, and it's calculated without spin–orbit coupling.", "The comparison with measurements had no search of the whole zone, and took every spin–orbit shift from r²SCAN, so it doesn't test how the edges of Sr₃BiN are found here."], "why_null": "Values of electron_barrier_eV, hole_barrier_eV and interface_dipole_eV that aren't known to be sound are left out."}, "run_times": ["structure search with the learned potential PET-MAD and D3 (132 atoms): 200 s on 16 vCPUs (AMD EPYC).", "r²SCAN+rVV10 potentials and edges of a bulk crystal in our DFT code (5 atoms): 5 s on 16 vCPUs (AMD EPYC).", "HSE06 band edges of a bulk crystal in our DFT code (5 atoms): 6 s on 16 vCPUs (AMD EPYC).", "r²SCAN+rVV10 relaxation of a slab in our DFT code, 3 runs (60 to 132 atoms): 48 to 302 s each on 16 vCPUs (AMD EPYC, Intel Xeon).", "r²SCAN+rVV10 single point of a slab in our DFT code (132 atoms): 435 s on 60 vCPUs (Intel Xeon).", "r²SCAN+rVV10 single point of a slab in our DFT code, 2 runs (60 to 72 atoms): 99 to 179 s each on 16 vCPUs (AMD EPYC).", "HSE06 band edges of Sr₃BiN, at listed points and over the zone, in our DFT code (5 atoms): 8 s on 16 vCPUs (AMD EPYC).", "HSE06 band edges of Sr₃BiN over the zone, without and with spin–orbit coupling, each started from r²SCAN, in our DFT code (5 atoms): 65 s on 16 vCPUs (Intel Xeon)."]}